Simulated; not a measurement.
{"formula": "Na3Al2As3", "space_group": "Cmcm", "property": "effective masses", "method": {"name": "r²SCAN without spin–orbit coupling or phonons, as the bare bands' conductivity masses, averaged over each edge's carriers at 300 K", "program": "The DFT code and BoltzTraP2 26.3.1", "known_error": "In our tests against HSE06 with spin–orbit coupling, r²SCAN's mean masses were 8% off for the electrons of 12 semiconductors and 13% off for the holes of nine, which were mostly too light."}, "notes": ["A carrier's mass is the harmonic mean over directions.", "The distance to the next band is the least at one k-point, among the states within 0.1 eV of the edge.", "Coordinates of k are in the reciprocal axes of the conventional cell.", "The remaining notes are on the crystal's structure and ground state.", "The gap in r²SCAN is typically 20 to 30% too narrow, by our tests."], "values": {"electron_mass_mₑ": 0.51, "electron_masses_by_direction_mₑ": {"along c": 0.35, "along b": 0.65, "along a": 0.66}, "electron_density_of_states_mass_mₑ": 0.51, "effective_density_of_conduction_states_at_300_K_per_cm3": 9.2e+18, "conduction_bottom_at": "zone-boundary point k = (1, 0, 0)", "distance_to_the_next_conduction_band_eV": 0.09, "hole_mass_mₑ": 0.99, "hole_masses_by_direction_mₑ": {"along c": 0.52, "along a": 1.6, "along b": 2.0}, "hole_density_of_states_mass_mₑ": 1.1, "effective_density_of_valence_states_at_300_K_per_cm3": 3e+19, "valence_top_at": "zone-boundary point k = (1, 0, 0)", "distance_to_the_next_valence_band_eV": 0.23}, "structure": {"cell": {"a": 17.953, "b": 6.938, "c": 6.002}, "sites": [["Na", "4c", 0, 0.1229, 0.25], ["Na", "8g", 0.1865, 0.8502, 0.25], ["Al", "8e", 0.4131, 0, 0], ["As", "4c", 0, 0.6987, 0.25], ["As", "8g", 0.152, 0.2827, 0.25]], "relaxed_in": "r²SCAN", "starting_structure": "a guess, made by putting other elements into another crystal's structure, and relaxing or resizing it with learned potentials"}, "ground_state": {"method": "r²SCAN", "program": "dft", "energy_above_hull_meV_per_atom": 0, "magnetic_order": "none"}, "run_times": {"this_property": ["r²SCAN single point with band energies (16 atoms, 24 k-points, bands at 33 k-points): 34 s on 4 vCPUs (Intel Xeon).", "r²SCAN single point with band energies, 5 runs (16 atoms, 24 k-points): from 18 s (bands at 248 k-points) to 34 s (bands at 178 k-points) on 16 vCPUs (Intel Xeon), summing to 2.1 min.", "BoltzTraP2, band interpolation and Boltzmann transport (16 atoms, 6 bands, 611 irreducible k-points): 14 s on 4 vCPUs (AMD EPYC).", "Together these used 37 vCPU-minutes."]}}